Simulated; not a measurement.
{"formula": "AgGaAt4", "space_group": "I-4", "property": "orbital make-up of the electronic states", "method": {"name": "r²SCAN+rVV10, with Löwdin's projections of the states", "program": "our DFT code", "known_error": "In our tests on 61 crystals, our DFT code and VASP agreed within 0.05 eV on a centre and 1 point on a share nine times in ten, but another choice of orbitals often changes a share by 10 to 60% of itself, and typically moves a centre by 0.1 eV, or by 0.3 for an early metal's d and 0.7 for a metal's p."}, "notes": ["Our DFT code projects the states on free atoms' orbitals, made orthogonal by Löwdin's method, and our own script averages over energy, so counts and shares are approximate.", "A shell's centre is the mean energy of the middle 80% of its filled states, over all its element's atoms, and its marks are the means around their 10% and 90% points. Its count includes its share of the bonds, so a formally empty shell has one too.", "Energies are from the valence-band top, and states are counted down to −12 eV, or −17 for Ga 4s, Ga 4p and At 6p. A shell may have gaps between its marks, so its centre is a mean and needn't be a level. Weight in a distant band can pull a mark far out, and the centre too.", "The shares of the highest filled and the lowest empty state are means over any states that are degenerate with them. Those within 0.3 eV can differ, since a flatter band nearby can outweigh that state.", "The rest of the states lies in shells that aren't named, such as most elements' outer s, or in no orbital, as between the atoms. Most metals' empty p shells aren't projected on, so their neighbours' counts and shares take in part of that weight.", "These states are calculated without spin–orbit coupling, which would split At 6p.", "The remaining notes are on the crystal's structure and ground state.", "Nearly all the compounds of At from which the hull is built are copies of like elements' compounds, so a missing competing phase is likelier than usual.", "Spin–orbit coupling, left out unless a result names it, is strong in At. In our r²SCAN tests it raised four astatides' formation energies by 0.2 eV per At atom, lowered KAtF₄'s by as much, and narrowed the astatides' gaps by up to 0.9 eV.", "The gap in r²SCAN+rVV10 is typically 20 to 30% too narrow, by our tests.", "With spin–orbit coupling a gap in r²SCAN+rVV10 is usually too narrow, so it needn't be nearer the real one than the gap without."], "structure": {"cell": {"a": 6.471, "c": 11.802}, "sites": [["Ag", "2a", 0, 0, 0], ["Ga", "2c", 0, 0.5, 0.25], ["At", "8g", 0.2204, 0.2349, 0.3748]], "relaxed_in": "r²SCAN+rVV10", "starting_structure": "a guess, made by putting other elements into another crystal's structure, with its cell estimated from like compounds, by learned potentials and a fit to DFT's volumes"}, "values": {"filled_shells": {"Ag 4d": {"electrons_per_atom": 9.9, "centre_eV": -3.01, "lower_mark_eV": -3.6, "upper_mark_eV": -1.3}, "Ga 4s": {"electrons_per_atom": 1.2, "centre_eV": -6.45, "lower_mark_eV": -12.0, "upper_mark_eV": -5.4}, "Ga 4p": {"electrons_per_atom": 1.8, "centre_eV": -4.75, "lower_mark_eV": -14.3, "upper_mark_eV": -1.7}, "At 6p": {"electrons_per_atom": 5.2, "centre_eV": -1.81, "lower_mark_eV": -3.9, "upper_mark_eV": -0.4}}, "shares_within_0.3_eV_of_the_valence_band_top_percent": {"At 6p": 88, "Ag 4d": 10, "the rest": 1}, "shares_within_0.3_eV_of_the_conduction_band_bottom_percent": {"At 6p": 52, "Ga 4s": 35, "the rest": 12}, "shares_of_the_highest_filled_state_percent": {"At 6p": 90, "Ag 4d": 9, "the rest": 1}, "shares_of_the_lowest_empty_state_percent": {"At 6p": 43, "Ga 4s": 31, "the rest": 27}}, "ground_state": {"method": "r²SCAN+rVV10", "program": "our DFT code", "energy_above_hull_meV_per_atom": 0, "magnetic_order": "none"}, "run_times": {"this_property": ["Our DFT code, r²SCAN+rVV10 single point with density of states (6 atoms, 5×5×5 k-mesh, 10×10×10 k-mesh for the density of states): 44 s on 16 vCPUs (Intel Xeon)."]}}